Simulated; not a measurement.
{"material": "Pm-3m MgAg(110) on P2₁/m V₂O₅(001)", "family": "metals on semiconductors and insulators", "design": {"substrate": "V2O5", "film": "MgAg", "fit": 1}, "method": "One abrupt interface between two stoichiometric slabs in vacuum, at 0 K, with the film strained to the substrate. Indices are on the axes of each space group's standard setting. Each crystal was relaxed beforehand in r²SCAN+rVV10 in VASP. The learned potential PET-MAD ranked its faces and endings, and with D3 chose the arrangement, and but for magnetic metals and some other magnets set the film's thinning and inner displacements and each slab's far face, which DFT holds as they are. r²SCAN+rVV10 in our DFT code (PAW, 480 eV, dipole correction) relaxed up to 6 Å on each side of the interface, and the same atoms of each slab alone, for up to three pairs of endings. The values are those of the pair with the highest work of separation less the cost of its two cuts, which is the potential's less what the bare slabs gain in DFT. Band edges are those of the unstrained bulk crystals in HSE06, plus any spin–orbit shift from r²SCAN in VASP, lined up by the atoms' potentials in each slab's middle, and followed to the interface along any field there.", "check_against_measurements": {"summary": "The barriers were compared with published measurements on 249 pairs, whatever face was measured and with a pair's two barriers related by its measured gap, and were 0.45 eV off for electrons and 0.53 for holes (root mean square), with the largest misses on wide gaps. Their differences between two substrates under one metal beat predicting none, though for electrons only narrowly without the gaps of over 5 eV, but those between two metals on one substrate didn't: they were 0.44 eV off against 0.38, though 70% of those measured at 0.2 eV or more had the right sign. The works were compared with those of 62 pairs, mostly from liquid drops on ceramics or glass and then raised by 28% (the median by which the solid metals' calculated surface energies exceed their liquids' measured surface tensions), and were 0.76 J/m² too high on average, most of all on nitrides, SiC and diamond, and their differences were worse than predicting none (1.04 against 0.54 J/m²). The dipole is unchecked. Where two metals' barriers were calculated to differ by 0.65 eV or more, the measured difference was typically a third of that, so a ranking of metals is the calculation's, and may not hold in real contacts. The 25 electron barriers that were calculated at 0.6 eV or less, with 1.5 eV or more for holes, were 0.5 eV too low on average. About a fifth of the library was added after this comparison: most of its magnets, ordered alloys and semimetals, every crystal of over 24 atoms, and those with Pr, Nd or a noble gas. Eleven electron barriers with those metals, seven of them Cr's, were then 0.77 eV off, or 0.43 without Cr on BN, which was 2.2 eV too low. Three more were stopped unfinished.", "properties": {"electron barrier": {"bar": "missed, with an error in a change of substrate of 0.63 eV, against a bar of 0.40 and 1.31 for predicting no change", "least_change_taken_as_resolved": "0.65 eV"}, "hole barrier": {"bar": "missed, with an error in a change of substrate of 0.80 eV, against a bar of 0.40 and 1.71 for predicting no change", "least_change_taken_as_resolved": "0.8 eV"}}, "failed": {"a barrier's change between two metals on one substrate": "an error of 0.44 eV, against a bar of 0.40 and 0.38 for predicting no change", "work of separation": "an error in a change of 1.04 J/m², against a bar of 0.45 and 0.54 for predicting no change"}}, "known_limit": "Against measurements of liquid metals on crystals with a gap, this method's works of separation did worse than predicting no change. They are those of ideal, clean faces, and can be many times the measured ones, above all on diamond, SiC and nitrides.", "warnings": ["Nothing tests how far the two crystals would react in time, or whether this interface could be grown. Other faces, endings or oxygen contents can give very different values."], "caution": "Some of these results are doubtful; see the notes after them.", "substrate": {"formula": "V2O5", "space_group": "P2_1/m", "lattice_lengths_A": [6.248, 3.549, 6.996], "face": "(001)", "cells_in_the_ending": 1, "outer_planes_before_relaxing": "O, VO at 1.5 Å, O₂ at 2.2 Å, V at 2.8 Å", "on_the_relaxed_bare_face": "each element's outermost atom lies at a depth of 0.0 Å for O and 1.5 Å for V", "hse06_gap_eV": 2.83, "r2scan_rvv10_gap_without_spin_orbit_coupling_eV": 1.75, "spin_orbit_coupling_included": false, "bare_ionisation_energy_eV": 9.77, "bare_electron_affinity_eV": 6.94}, "film": {"formula": "MgAg", "space_group": "Pm-3m", "lattice_lengths_A": [3.286, 3.286, 3.286], "face": "(110)", "cells_in_the_ending": 1, "outer_planes_before_relaxing": "MgAg, MgAg at 2.3 Å", "on_the_relaxed_bare_face": "each element's outermost atom lies at a depth of 0.0 Å for Mg and 0.2 Å for Ag", "note": "The lattice lengths are the unstrained crystal's, and the bare levels the strained film's.", "bare_work_function_eV": 4.19}, "fit": "6 cells of MgAg(110) on 4 of V₂O₅(001), with [001] along [100], in 88.7 Å² and 228 atoms; the film is strained by +1.8% and −4.9% in the plane and +2.2% along its normal", "values": {"electron_barrier_eV": 0.29, "hole_barrier_eV": 2.54, "work_of_separation_J_per_m2": 2.05, "shortest_distance_across_A": 1.93, "interface_dipole_eV": -3.04}, "standard_errors": {"electron_barrier_eV": 0.2, "hole_barrier_eV": 0.2, "interface_dipole_eV": 0.2}, "definitions": {"electron_barrier_eV": "The substrate's conduction edge less the Fermi level.", "hole_barrier_eV": "The Fermi level less the substrate's valence edge.", "work_of_separation_J_per_m2": "The energy to part the interface into two relaxed slabs, with the film still strained.", "shortest_distance_across_A": "The shortest distance between an atom of the substrate and one of the film.", "interface_dipole_eV": "How far joining raises the film's levels against the substrate's, from where a common vacuum level puts them.", "standard_errors": "Rough allowances for tied endings, a field in a slab, charge in r²SCAN's bands or a semimetal's gap on the k-mesh. They aren't statistical, and leave out the method's own error."}, "search": ["the learned potential PET-MAD, with D3's dispersion, relaxed 32 placings, and has a work of separation of 2.23 J/m² for this one", "V₂O₅ ends, before relaxing and in one cell of its face, in O, VO at 1.5 Å, O₂ at 2.2 Å, V at 2.8 Å", "MgAg ends, before relaxing and in one cell of its face, in MgAg, MgAg at 2.3 Å"], "other_endings": [], "bonding": "shortest distance across 1.93 Å (Mg–O, the film's atom first); contacts within 1.17 times their covalent radii and 0.7 Å of both atoms' shortest: Mg–O 13.5 per nm² at 1.93–2.19 Å, Ag–O 2.3 per nm² at 2.23 Å", "structure": {"cell_A": [[0.0, 6.248, 0.0], [-14.196, 0.0, 0.0], [0.0, 0.0, 46.08]], "symbols": "O O V O O V O O V O O V O O O O V O O V O O V O O V O O O O V O O V O O V O O V O O O O V O O V O O V O O V O O O O V O O V O O V O O V O O O O V O O V O O V O O V O O O O V O O V O O V O O V O O O O V O O V O O V O O V O O O O V O O V O O V O O V O O O O V O O V O O V O O V O O O O V O O V O O V O O V O O O O V O O V O O V O O V O O Mg Ag Mg Ag Mg Ag Mg Ag Mg Ag Mg Ag Mg Ag Mg Ag Mg Ag Mg Ag Mg Ag Mg Ag Mg Ag Mg Ag Mg Ag Mg Ag Mg Ag Mg Ag Mg Ag Mg Ag Mg Ag Mg Ag Mg Ag Mg Ag Mg Ag Mg Ag Mg Ag Mg Ag Mg Ag Mg Ag", "substrate_atoms": 168, "positions_from_the_learned_potential_A": [[-7.98, 1.88, 7.09], [-7.99, 5.88, 8.47], [-7.98, 1.48, 8.6], [-9.76, 1.51, 9.21], [-7.99, 3.38, 9.34], [-7.99, 4.91, 9.89], [-9.76, 5.21, 10.36], [-7.99, 0.82, 10.84], [-9.76, 1.13, 11.28], [-9.76, 2.66, 11.81], [-7.99, 4.53, 11.98], [-9.76, 4.57, 12.59], [-9.76, 0.15, 12.71], [-7.99, 1.95, 14.08], [-9.76, 4.15, 14.09], [-7.99, 5.95, 15.47], [-7.99, 1.55, 15.61], [-9.76, 1.56, 16.21], [-7.99, 3.43, 16.36], [-7.99, 4.97, 16.89], [-9.76, 5.29, 17.37], [-7.99, 0.85, 17.81], [-9.76, 1.16, 18.28], [-9.76, 2.71, 18.81], [-7.99, 4.58, 18.97], [-9.76, 4.58, 19.57], [-9.76, 0.19, 19.71], [-7.99, 1.99, 21.08], [-9.76, 4.18, 21.09], [-7.98, 5.99, 22.49], [-7.99, 1.67, 22.61], [-9.75, 1.59, 23.23], [-7.98, 3.48, 23.39], [-7.98, 5.04, 23.86], [-9.75, 5.28, 24.45], [-7.98, 0.87, 24.91], [-9.76, 1.12, 25.3], [-9.77, 2.7, 25.9], [-7.99, 4.6, 26.02], [-9.75, 4.48, 26.36], [-9.81, 0.21, 26.82], [-9.88, 4.25, 28.14], [-4.43, 1.88, 7.09], [-4.44, 5.88, 8.47], [-4.43, 1.48, 8.6], [-6.21, 1.51, 9.21], [-4.44, 3.38, 9.34], [-4.44, 4.91, 9.89], [-6.21, 5.21, 10.36], [-4.44, 0.82, 10.84], [-6.21, 1.13, 11.28], [-6.21, 2.66, 11.81], [-4.44, 4.53, 11.98], [-6.21, 4.57, 12.59], [-6.21, 0.15, 12.71], [-4.44, 1.95, 14.08], [-6.21, 4.15, 14.09], [-4.44, 5.95, 15.47], [-4.44, 1.55, 15.61], [-6.21, 1.56, 16.21], [-4.44, 3.43, 16.36], [-4.44, 4.97, 16.89], [-6.21, 5.29, 17.37], [-4.44, 0.85, 17.81], [-6.21, 1.16, 18.28], [-6.21, 2.71, 18.81], [-4.44, 4.58, 18.97], [-6.21, 4.58, 19.57], [-6.21, 0.19, 19.71], [-4.44, 1.99, 21.08], [-6.21, 4.18, 21.09], [-4.47, 5.98, 22.47], [-4.44, 1.66, 22.6], [-6.22, 1.59, 23.24], [-4.45, 3.47, 23.38], [-4.45, 5.04, 23.84], [-6.21, 5.28, 24.45], [-4.43, 0.87, 24.87], [-6.21, 1.12, 25.3], [-6.2, 2.7, 25.9], [-4.41, 4.62, 25.99], [-6.22, 4.48, 26.36], [-6.16, 0.21, 26.82], [-6.09, 4.25, 28.14], [-0.88, 1.88, 7.09], [-0.89, 5.88, 8.47], [-0.89, 1.48, 8.6], [-2.66, 1.51, 9.21], [-0.89, 3.38, 9.34], [-0.89, 4.91, 9.89], [-2.66, 5.21, 10.36], [-0.89, 0.82, 10.84], [-2.67, 1.13, 11.28], [-2.66, 2.66, 11.81], [-0.89, 4.53, 11.98], [-2.66, 4.57, 12.59], [-2.66, 0.15, 12.71], [-0.89, 1.95, 14.08], [-2.66, 4.15, 14.09], [-0.89, 5.95, 15.47], [-0.89, 1.55, 15.61], [-2.66, 1.56, 16.21], [-0.89, 3.43, 16.36], [-0.89, 4.97, 16.89], [-2.66, 5.29, 17.37], [-0.89, 0.85, 17.81], [-2.66, 1.16, 18.28], [-2.66, 2.71, 18.81], [-0.89, 4.58, 18.97], [-2.66, 4.58, 19.57], [-2.66, 0.19, 19.71], [-0.89, 1.99, 21.08], [-2.66, 4.18, 21.09], [-0.89, 5.98, 22.45], [-0.89, 1.62, 22.59], [-2.68, 1.57, 23.18], [-0.89, 3.45, 23.34], [-0.89, 5.0, 23.83], [-2.67, 5.29, 24.4], [-0.89, 0.93, 24.8], [-2.66, 1.09, 25.26], [-2.66, 2.71, 25.82], [-0.89, 4.66, 25.82], [-2.67, 4.43, 26.29], [-2.52, 0.24, 26.79], [-2.21, 4.22, 28.0], [-11.53, 1.88, 7.09], [-11.54, 5.88, 8.47], [-11.53, 1.48, 8.6], [-13.31, 1.51, 9.21], [-11.54, 3.38, 9.34], [-11.54, 4.91, 9.89], [-13.31, 5.21, 10.36], [-11.54, 0.82, 10.84], [-13.31, 1.13, 11.28], [-13.31, 2.66, 11.81], [-11.54, 4.53, 11.98], [-13.31, 4.57, 12.59], [-13.31, 0.15, 12.71], [-11.53, 1.95, 14.08], [-13.31, 4.15, 14.09], [-11.53, 5.95, 15.47], [-11.53, 1.55, 15.61], [-13.31, 1.56, 16.21], [-11.53, 3.43, 16.36], [-11.53, 4.97, 16.89], [-13.31, 5.29, 17.37], [-11.53, 0.85, 17.81], [-13.31, 1.16, 18.28], [-13.31, 2.71, 18.81], [-11.53, 4.58, 18.97], [-13.31, 4.58, 19.57], [-13.31, 0.19, 19.71], [-11.53, 1.99, 21.08], [-13.31, 4.18, 21.09], [-11.49, 5.98, 22.47], [-11.53, 1.66, 22.6], [-13.29, 1.57, 23.18], [-11.52, 3.47, 23.38], [-11.52, 5.04, 23.84], [-13.29, 5.29, 24.4], [-11.54, 0.87, 24.87], [-13.31, 1.09, 25.26], [-13.3, 2.7, 25.82], [-11.56, 4.62, 25.99], [-13.3, 4.42, 26.29], [-13.45, 0.24, 26.79], [-13.75, 4.22, 27.99], [-0.9, 2.87, 38.99], [-12.73, 4.43, 38.79], [-12.72, 2.87, 36.5], [-0.89, 4.43, 36.58], [-0.88, 2.87, 34.18], [-12.72, 4.43, 34.18], [-12.81, 2.81, 31.85], [-0.89, 4.44, 31.69], [-0.89, 3.08, 28.94], [-12.58, 4.58, 29.84], [-10.36, 2.87, 38.99], [-7.99, 4.43, 38.79], [-7.98, 2.87, 36.5], [-10.35, 4.43, 36.58], [-10.35, 2.87, 34.18], [-7.98, 4.43, 34.18], [-7.98, 2.88, 31.92], [-10.41, 4.46, 31.74], [-10.33, 2.88, 29.4], [-7.98, 4.51, 29.77], [-5.63, 2.87, 38.99], [-3.26, 4.43, 38.79], [-3.25, 2.87, 36.5], [-5.62, 4.43, 36.58], [-5.62, 2.87, 34.18], [-3.25, 4.43, 34.18], [-3.15, 2.8, 31.84], [-5.56, 4.46, 31.74], [-5.64, 2.88, 29.4], [-3.39, 4.58, 29.83], [-0.9, 5.99, 38.99], [-12.73, 1.31, 38.79], [-12.72, 5.99, 36.5], [-0.89, 1.31, 36.58], [-0.88, 5.99, 34.18], [-12.72, 1.31, 34.18], [-12.78, 6.04, 31.97], [-0.88, 1.02, 30.78], [-0.89, 5.95, 27.86], [-12.61, 1.24, 29.53], [-10.36, 5.99, 38.99], [-7.99, 1.31, 38.79], [-7.98, 5.99, 36.5], [-10.35, 1.31, 36.58], [-10.35, 5.99, 34.18], [-7.98, 1.31, 34.18], [-7.98, 5.98, 31.96], [-10.36, 1.24, 31.6], [-10.24, 6.12, 28.71], [-7.98, 1.27, 29.75], [-5.63, 5.99, 38.99], [-3.26, 1.31, 38.79], [-3.25, 5.99, 36.5], [-5.62, 1.31, 36.58], [-5.62, 5.99, 34.18], [-3.25, 1.31, 34.18], [-3.19, 6.04, 31.96], [-5.6, 1.24, 31.61], [-5.72, 6.12, 28.71], [-3.34, 1.24, 29.53]], "relaxed_positions_A": [[-7.98, 1.88, 7.09], [-7.99, 5.88, 8.47], [-7.98, 1.48, 8.6], [-9.76, 1.51, 9.21], [-7.99, 3.38, 9.34], [-7.99, 4.91, 9.89], [-9.76, 5.21, 10.36], [-7.99, 0.82, 10.84], [-9.76, 1.13, 11.28], [-9.76, 2.66, 11.81], [-7.99, 4.53, 11.98], [-9.76, 4.57, 12.59], [-9.76, 0.15, 12.71], [-7.99, 1.95, 14.08], [-9.76, 4.15, 14.09], [-7.99, 5.95, 15.47], [-7.99, 1.55, 15.61], [-9.76, 1.56, 16.21], [-7.99, 3.43, 16.36], [-7.99, 4.97, 16.89], [-9.76, 5.29, 17.37], [-7.99, 0.85, 17.81], [-9.76, 1.16, 18.28], [-9.76, 2.71, 18.81], [-7.99, 4.58, 18.97], [-9.76, 4.58, 19.57], [-9.76, 0.19, 19.71], [-7.99, 1.99, 21.08], [-9.76, 4.18, 21.09], [-7.98, 5.99, 22.51], [-7.99, 1.67, 22.61], [-9.76, 1.57, 23.24], [-7.98, 3.47, 23.36], [-7.98, 5.03, 23.87], [-9.76, 5.27, 24.46], [-7.98, 0.88, 24.9], [-9.76, 1.12, 25.28], [-9.78, 2.68, 25.9], [-7.98, 4.56, 26.01], [-9.75, 4.47, 26.38], [-9.79, 0.18, 26.79], [-9.86, 4.28, 28.15], [-4.43, 1.88, 7.09], [-4.44, 5.88, 8.47], [-4.43, 1.48, 8.6], [-6.21, 1.51, 9.21], [-4.44, 3.38, 9.34], [-4.44, 4.91, 9.89], [-6.21, 5.21, 10.36], [-4.44, 0.82, 10.84], [-6.21, 1.13, 11.28], [-6.21, 2.66, 11.81], [-4.44, 4.53, 11.98], [-6.21, 4.57, 12.59], [-6.21, 0.15, 12.71], [-4.44, 1.95, 14.08], [-6.21, 4.15, 14.09], [-4.44, 5.95, 15.47], [-4.44, 1.55, 15.61], [-6.21, 1.56, 16.21], [-4.44, 3.43, 16.36], [-4.44, 4.97, 16.89], [-6.21, 5.29, 17.37], [-4.44, 0.85, 17.81], [-6.21, 1.16, 18.28], [-6.21, 2.71, 18.81], [-4.44, 4.58, 18.97], [-6.21, 4.58, 19.57], [-6.21, 0.19, 19.71], [-4.44, 1.99, 21.08], [-6.21, 4.18, 21.09], [-4.46, 5.98, 22.48], [-4.44, 1.67, 22.6], [-6.21, 1.57, 23.24], [-4.45, 3.46, 23.35], [-4.44, 5.03, 23.84], [-6.21, 5.27, 24.46], [-4.42, 0.85, 24.87], [-6.21, 1.12, 25.28], [-6.19, 2.68, 25.9], [-4.41, 4.58, 25.99], [-6.22, 4.47, 26.38], [-6.18, 0.18, 26.79], [-6.1, 4.28, 28.15], [-0.88, 1.88, 7.09], [-0.89, 5.88, 8.47], [-0.89, 1.48, 8.6], [-2.66, 1.51, 9.21], [-0.89, 3.38, 9.34], [-0.89, 4.91, 9.89], [-2.66, 5.21, 10.36], [-0.89, 0.82, 10.84], [-2.67, 1.13, 11.28], [-2.66, 2.66, 11.81], [-0.89, 4.53, 11.98], [-2.66, 4.57, 12.59], [-2.66, 0.15, 12.71], [-0.89, 1.95, 14.08], [-2.66, 4.15, 14.09], [-0.89, 5.95, 15.47], [-0.89, 1.55, 15.61], [-2.66, 1.56, 16.21], [-0.89, 3.43, 16.36], [-0.89, 4.97, 16.89], [-2.66, 5.29, 17.37], [-0.89, 0.85, 17.81], [-2.66, 1.16, 18.28], [-2.66, 2.71, 18.81], [-0.89, 4.58, 18.97], [-2.66, 4.58, 19.57], [-2.66, 0.19, 19.71], [-0.89, 1.99, 21.08], [-2.66, 4.18, 21.09], [-0.89, 5.98, 22.46], [-0.89, 1.63, 22.59], [-2.67, 1.57, 23.2], [-0.89, 3.44, 23.32], [-0.89, 4.99, 23.83], [-2.67, 5.27, 24.4], [-0.89, 0.89, 24.8], [-2.66, 1.1, 25.24], [-2.66, 2.66, 25.86], [-0.89, 4.6, 25.82], [-2.67, 4.45, 26.33], [-2.53, 0.18, 26.77], [-2.21, 4.23, 28.03], [-11.53, 1.88, 7.09], [-11.54, 5.88, 8.47], [-11.53, 1.48, 8.6], [-13.31, 1.51, 9.21], [-11.54, 3.38, 9.34], [-11.54, 4.91, 9.89], [-13.31, 5.21, 10.36], [-11.54, 0.82, 10.84], [-13.31, 1.13, 11.28], [-13.31, 2.66, 11.81], [-11.54, 4.53, 11.98], [-13.31, 4.57, 12.59], [-13.31, 0.15, 12.71], [-11.53, 1.95, 14.08], [-13.31, 4.15, 14.09], [-11.53, 5.95, 15.47], [-11.53, 1.55, 15.61], [-13.31, 1.56, 16.21], [-11.53, 3.43, 16.36], [-11.53, 4.97, 16.89], [-13.31, 5.29, 17.37], [-11.53, 0.85, 17.81], [-13.31, 1.16, 18.28], [-13.31, 2.71, 18.81], [-11.53, 4.58, 18.97], [-13.31, 4.58, 19.57], [-13.31, 0.19, 19.71], [-11.53, 1.99, 21.08], [-13.31, 4.18, 21.09], [-11.51, 5.98, 22.48], [-11.53, 1.67, 22.6], [-13.3, 1.57, 23.2], [-11.52, 3.46, 23.35], [-11.52, 5.03, 23.84], [-13.3, 5.27, 24.4], [-11.55, 0.85, 24.87], [-13.31, 1.11, 25.24], [-13.3, 2.66, 25.86], [-11.56, 4.58, 25.99], [-13.3, 4.46, 26.33], [-13.44, 0.18, 26.77], [-13.76, 4.23, 28.03], [-0.9, 2.89, 39.07], [-12.73, 4.45, 38.88], [-12.72, 2.88, 36.59], [-0.89, 4.45, 36.66], [-0.89, 2.88, 34.27], [-12.72, 4.45, 34.27], [-12.81, 2.84, 31.92], [-0.89, 4.47, 31.67], [-0.89, 3.03, 28.91], [-12.59, 4.63, 29.88], [-10.36, 2.89, 39.07], [-7.99, 4.45, 38.88], [-7.98, 2.88, 36.59], [-10.35, 4.45, 36.66], [-10.35, 2.88, 34.27], [-7.98, 4.45, 34.27], [-7.98, 2.91, 31.99], [-10.41, 4.48, 31.78], [-10.35, 2.9, 29.41], [-7.98, 4.55, 29.82], [-5.63, 2.89, 39.07], [-3.26, 4.45, 38.88], [-3.25, 2.88, 36.59], [-5.62, 4.45, 36.66], [-5.62, 2.88, 34.27], [-3.25, 4.45, 34.27], [-3.15, 2.84, 31.92], [-5.56, 4.48, 31.78], [-5.61, 2.9, 29.41], [-3.37, 4.63, 29.88], [-0.9, 6.01, 39.07], [-12.73, 1.32, 38.88], [-12.72, 6.01, 36.59], [-0.89, 1.32, 36.66], [-0.89, 6.01, 34.27], [-12.72, 1.32, 34.27], [-12.78, 6.06, 32.05], [-0.89, 1.1, 30.91], [-0.89, 5.96, 27.9], [-12.64, 1.24, 29.56], [-10.36, 6.01, 39.07], [-7.99, 1.32, 38.88], [-7.98, 6.01, 36.59], [-10.35, 1.32, 36.66], [-10.35, 6.01, 34.27], [-7.98, 1.32, 34.27], [-7.98, 6.0, 32.04], [-10.36, 1.26, 31.68], [-10.24, 6.17, 28.69], [-7.98, 1.29, 29.79], [-5.63, 6.01, 39.07], [-3.26, 1.32, 38.88], [-3.25, 6.01, 36.59], [-5.62, 1.32, 36.66], [-5.62, 6.01, 34.27], [-3.25, 1.32, 34.27], [-3.18, 6.06, 32.05], [-5.61, 1.26, 31.68], [-5.73, 6.17, 28.69], [-3.32, 1.24, 29.56]], "largest_force_eV_per_A": 0.049}, "notes_on_the_results": {"warnings": ["The Fermi level has reached r²SCAN's own conduction band, whose carriers hold it back, so the barriers are less sure. The edges are read just behind the relaxed atoms.", "The joined cell has rearranged, moving an atom of Mg in MgAg by 1.6 Å, and another search could end elsewhere."]}, "run_times": ["structure search with the learned potential PET-MAD and D3 (228 atoms): 495 s on 16 vCPUs (Intel Xeon).", "r²SCAN+rVV10 potentials and edges of a bulk crystal in our DFT code (14 atoms): 6 s on 16 vCPUs (AMD EPYC).", "HSE06 band edges of a bulk crystal in our DFT code (14 atoms): 11 s on 16 vCPUs (AMD EPYC).", "r²SCAN+rVV10 relaxation of a slab in our DFT code, 3 runs (60 to 228 atoms): 113 to 2,398 s each on 16 vCPUs (Intel Xeon).", "r²SCAN+rVV10 single point of a slab in our DFT code, 3 runs (60 to 228 atoms): 100 to 1,233 s each on 16 vCPUs (Intel Xeon)."]}